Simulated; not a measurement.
{"material": "P-3m1 SnS₂(0001) on I-42m Zr₃GeO₈(101)", "family": "junctions of semiconductors and insulators", "design": {"substrate": "Zr3GeO8", "film": "SnS2", "fit": 1}, "method": "One abrupt interface between two stoichiometric slabs in vacuum, at 0 K, with the film strained to the substrate. Indices are on the axes of each space group's standard setting. Each crystal was relaxed beforehand in r²SCAN+rVV10 in VASP. The learned potential PET-MAD ranked its faces and endings, and with D3 chose the arrangement, and but for magnetic metals and some other magnets set the film's thinning and inner displacements and each slab's far face, which DFT holds as they are. r²SCAN+rVV10 in our DFT code (PAW, 480 eV, dipole correction) relaxed up to 6 Å on each side of the interface, and the same atoms of each slab alone, for up to three pairs of endings. The values are those of the pair with the highest work of separation less the cost of its two cuts, which is the potential's less what the bare slabs gain in DFT. Band edges are those of the unstrained bulk crystals in HSE06, plus any spin–orbit shift from r²SCAN in VASP, lined up by the atoms' potentials in each slab's middle, and followed to the interface along any field there.", "check_against_measurements": {"summary": "The valence offsets were compared with published measurements on 103 pairs, whatever face was measured, and the conduction offsets on 40, many of them derived from measured gaps. They were 0.91 and 0.93 eV off (root mean square). Half of the valence offsets were within 0.38 eV, but 19 missed by over 1 eV, and the worst by 3.9 eV. Sorted afterwards, those with a face that is said to be made neutral by a partly filled plane, or with a warning of a field, did no better than predicting no change, and those with a gap of over 6 eV were about 1.2 eV off. The work and the dipole are unchecked. About a fifth of the library was added after this comparison: most of its magnets, ordered alloys and semimetals, every crystal of over 24 atoms, and those with Pr, Nd or a noble gas.", "properties": {"valence offset": {"bar": "missed, with a mean error in a change of 0.92 eV, against a bar of 0.35 and 1.76 for predicting no change", "least_change_taken_as_resolved": "0.95 eV"}, "conduction offset": {"bar": "missed, with a mean error in a change of 0.70 eV, against a bar of 0.35 and 1.42 for predicting no change", "least_change_taken_as_resolved": "0.95 eV"}}}, "known_limit": "Our DFT code often warns that a k-mesh, which is shifted off Γ, lacks the crystal's symmetry. For 107 bulk crystals with that warning, the HSE06 gaps were within 0.1 eV of VASP's. Its effect on the slabs is untested.", "warnings": ["Nothing tests how far the two crystals would react in time, or whether this interface could be grown. Other faces, endings or oxygen contents can give very different values."], "substrate": {"formula": "Zr3GeO8", "space_group": "I-42m", "lattice_lengths_A": [5.009, 5.009, 10.454], "face": "(101)", "cells_in_the_ending": 1, "outer_planes_before_relaxing": "ZrO, O₂ at 0.8 Å, Ge at 1.4 Å, O₂ at 2.0 Å", "on_the_relaxed_bare_face": "each element's outermost atom lies at a depth of 0.0 Å for O, 0.6 Å for Zr and 1.2 Å for Ge", "hse06_gap_eV": 5.72, "r2scan_rvv10_gap_without_spin_orbit_coupling_eV": 4.58, "spin_orbit_coupling_included": true, "bare_ionisation_energy_eV": 7.28, "bare_electron_affinity_eV": 1.57}, "film": {"formula": "SnS2", "space_group": "P-3m1", "lattice_lengths_A": [3.664, 3.664, 5.928], "face": "(0001)", "cells_in_the_ending": 1, "outer_planes_before_relaxing": "S, Sn at 1.5 Å, S at 2.9 Å", "on_the_relaxed_bare_face": "each element's outermost atom lies at a depth of 0.0 Å for S and 1.5 Å for Sn", "note": "The lattice lengths are the unstrained crystal's, and the bare levels the strained film's.", "hse06_gap_eV": 2.28, "r2scan_rvv10_gap_without_spin_orbit_coupling_eV": 1.69, "spin_orbit_coupling_included": true, "bare_ionisation_energy_eV": 7.3, "bare_electron_affinity_eV": 5.02}, "fit": "5 cells of SnS₂(0001) on 2 of Zr₃GeO₈(101), with [1-100] along [11-1], in 58.1 Å² and 156 atoms; the film is strained by +4.5% and −4.4% in the plane and +0.2% along its normal", "values": {"valence_offset_eV": -0.24, "conduction_offset_eV": -3.67, "work_of_separation_J_per_m2": 0.45, "shortest_distance_across_A": 2.85, "interface_dipole_eV": -0.22, "alignment": "staggered (type II), with the lower conduction edge in SnS₂ and the higher valence edge in Zr₃GeO₈"}, "standard_errors": {}, "definitions": {"valence_offset_eV": "The film's valence edge less the substrate's.", "conduction_offset_eV": "The film's conduction edge less the substrate's.", "work_of_separation_J_per_m2": "The energy to part the interface into two relaxed slabs, with the film still strained.", "shortest_distance_across_A": "The shortest distance between an atom of the substrate and one of the film.", "interface_dipole_eV": "How far joining raises the film's levels against the substrate's, from where a common vacuum level puts them."}, "search": ["the learned potential PET-MAD, with D3's dispersion, relaxed 48 placings of 3 pairs of endings, and has a work of separation of 0.53 J/m² for this one", "Zr₃GeO₈ ends, before relaxing and in one cell of its face, in ZrO, O₂ at 0.8 Å, Ge at 1.4 Å, O₂ at 2.0 Å", "SnS₂ ends, before relaxing and in one cell of its face, in S, Sn at 1.5 Å, S at 2.9 Å"], "other_endings": ["in the same DFT with Zr₃GeO₈ ending in ZrO, O at 0.3 Å, ZrO at 1.2 Å, O₂ at 1.8 Å, which ranks 0.05 J/m² behind: valence offset −0.24 eV, conduction offset −3.67 eV, dipole −0.38 eV and work of separation 0.42 J/m², with a bare ionisation energy of 7.44 eV for Zr₃GeO₈ and S–O nearest across (its joined cell's furthest atom, of O, moved 0.71 Å)", "in the same DFT with Zr₃GeO₈ ending in O, ZrO at 0.6 Å, ZrO at 1.5 Å, O at 1.8 Å (the cut goes through a plane of O₂, and leaves it partly filled, with O), which ranks 0.18 J/m² behind: valence offset −0.16 eV, conduction offset −3.59 eV, dipole −0.26 eV and work of separation 0.45 J/m², with a bare ionisation energy of 7.40 eV for Zr₃GeO₈ and S–O nearest across (its joined cell's furthest atom, of O, moved 0.53 Å)"], "bonding": "shortest distance across 2.85 Å (S–O, the film's atom first); contacts within 1.17 times their covalent radii and 0.7 Å of both atoms' shortest: S–Zr 3.4 per nm² at 2.97–2.99 Å", "structure": {"cell_A": [[-2.504, 5.796, 0.0], [-7.513, -5.796, 0.0], [0.0, 0.0, 53.76]], "symbols": "O Zr O O Zr O O Ge O O Zr O O Zr O O Zr O O Ge O O Zr O O Zr O O Zr O O Ge O O Zr O O Zr O O Zr O O Ge O O Zr O O Zr O O Zr O O Ge O O Zr O O Zr O O Zr O O Ge O O Zr O O Zr O O Zr O O Ge O O Zr O O Zr O O Zr O O Ge O O Zr O S Sn S S Sn S S Sn S S Sn S S Sn S S Sn S S Sn S S Sn S S Sn S S Sn S S Sn S S Sn S S Sn S S Sn S S Sn S S Sn S S Sn S S Sn S S Sn S S Sn S", "substrate_atoms": 96, "positions_from_the_learned_potential_A": [[-3.54, 1.52, 6.62], [-7.22, -2.79, 7.28], [-6.57, -0.95, 6.95], [-8.83, -1.39, 7.95], [-2.55, 0.46, 7.98], [-0.93, 1.76, 8.45], [-3.57, 2.84, 8.91], [-2.4, 4.14, 9.31], [-6.04, -0.43, 9.86], [-3.48, 0.38, 9.87], [-7.52, -4.15, 10.39], [-8.9, -2.19, 10.64], [-6.55, -2.63, 11.41], [-7.5, -0.69, 11.54], [-1.52, 1.23, 11.69], [-3.94, 0.77, 12.42], [-2.5, 2.74, 12.66], [-8.5, -1.77, 13.14], [-6.08, -0.92, 13.23], [-7.51, -5.41, 13.79], [-1.07, 1.69, 14.35], [-3.49, 2.54, 14.44], [-7.51, -1.97, 14.92], [-3.94, 0.0, 15.16], [-6.53, -0.46, 15.88], [-2.5, 1.47, 16.05], [-1.52, 3.39, 16.22], [-6.44, -2.86, 16.94], [-2.5, 4.91, 17.18], [-3.49, 0.39, 17.65], [-1.07, 1.24, 17.75], [-7.51, -3.25, 18.3], [-8.59, -1.95, 18.87], [-6.0, -1.05, 18.99], [-2.55, 0.25, 19.46], [-3.8, 2.16, 19.53], [-1.47, 1.71, 20.49], [-2.53, 3.62, 20.55], [-9.03, -0.28, 20.75], [-6.46, -0.75, 21.59], [-7.61, -4.72, 21.87], [-3.62, 2.46, 22.0], [-8.86, -2.24, 22.49], [-7.53, -1.13, 22.98], [-3.42, 0.32, 23.42], [-0.94, 1.26, 23.64], [-2.65, 2.28, 23.73], [-6.53, -1.9, 24.19], [-6.05, -4.27, 6.62], [-4.72, 3.01, 7.28], [-1.56, -0.95, 6.95], [-3.82, -1.39, 7.95], [-7.56, 0.46, 7.98], [-5.94, 1.76, 8.45], [-6.08, -2.95, 8.91], [-4.91, -1.66, 9.31], [-1.03, -0.43, 9.86], [-8.49, 0.38, 9.87], [-5.02, 1.65, 10.39], [-3.89, -2.19, 10.64], [-4.05, 3.16, 11.41], [-2.49, -0.69, 11.54], [-6.53, 1.23, 11.69], [-8.95, 0.77, 12.42], [-5.01, -3.05, 12.66], [-3.49, -1.77, 13.14], [-3.57, 4.87, 13.23], [-5.01, 0.39, 13.79], [-6.08, 1.69, 14.35], [-5.99, -3.26, 14.44], [-5.01, 3.82, 14.92], [-8.95, 0.0, 15.16], [-1.52, -0.46, 15.88], [-7.51, 1.47, 16.05], [-4.02, -2.4, 16.22], [-3.94, 2.93, 16.94], [-5.01, -0.89, 17.18], [-8.5, 0.39, 17.65], [-6.08, 1.24, 17.75], [-5.01, 2.55, 18.3], [-3.57, -1.95, 18.87], [-3.5, 4.75, 18.99], [-7.54, 0.25, 19.46], [-6.32, -3.64, 19.54], [-6.47, 1.71, 20.49], [-5.02, -2.17, 20.56], [-4.04, -0.28, 20.75], [-1.45, -0.75, 21.58], [-5.12, 1.07, 21.9], [-6.11, -3.34, 22.01], [-3.86, -2.24, 22.52], [-2.5, -1.15, 22.99], [-8.44, 0.32, 23.45], [-5.99, 1.25, 23.66], [-5.2, -3.52, 23.76], [-3.96, 3.9, 24.18], [-6.8, 1.84, 47.14], [-4.62, 1.44, 45.68], [-5.45, 3.36, 44.21], [-6.86, 1.78, 41.21], [-4.68, 1.38, 39.75], [-5.51, 3.31, 38.28], [-6.86, 1.78, 35.27], [-4.68, 1.38, 33.81], [-5.51, 3.31, 32.34], [-6.94, 1.71, 29.46], [-4.82, 1.32, 28.01], [-5.69, 3.23, 26.45], [-7.8, -5.12, 47.14], [-8.12, 0.28, 45.68], [-6.45, -3.59, 44.21], [-0.35, 0.62, 41.21], [-8.19, 0.22, 39.75], [-6.51, -3.65, 38.28], [-0.35, 0.62, 35.27], [-8.19, 0.22, 33.81], [-6.51, -3.65, 32.34], [-0.42, 0.54, 29.25], [-8.18, 0.15, 27.89], [-6.46, -3.76, 26.44], [-7.3, -1.64, 47.14], [-5.12, -2.04, 45.68], [-5.95, -0.11, 44.21], [-7.36, -1.7, 41.21], [-5.18, -2.09, 39.75], [-6.01, -0.17, 38.28], [-7.36, -1.7, 35.27], [-5.18, -2.09, 33.81], [-6.01, -0.17, 32.34], [-7.42, -1.79, 29.38], [-5.23, -2.15, 27.97], [-6.03, -0.22, 26.49], [-3.79, -0.48, 47.14], [-1.61, -0.88, 45.68], [-2.45, 1.05, 44.21], [-3.85, -0.54, 41.21], [-1.68, -0.94, 39.75], [-2.5, 0.99, 38.28], [-3.85, -0.54, 35.27], [-1.68, -0.94, 33.81], [-2.5, 0.99, 32.34], [-3.82, -0.58, 29.35], [-1.72, -1.0, 27.73], [-2.65, 1.03, 26.41], [-3.29, 2.99, 47.14], [-8.62, -3.2, 45.68], [-9.46, -1.27, 44.21], [-3.35, 2.94, 41.21], [-1.17, 2.54, 39.75], [-2.0, 4.47, 38.28], [-3.35, 2.94, 35.27], [-1.17, 2.54, 33.81], [-2.0, 4.47, 32.34], [-3.44, 2.94, 29.33], [-1.29, 2.51, 27.92], [-2.0, 4.39, 26.37]], "relaxed_positions_A": [[-3.54, 1.52, 6.62], [-7.22, -2.79, 7.28], [-6.57, -0.95, 6.95], [-8.83, -1.39, 7.95], [-2.55, 0.46, 7.98], [-0.93, 1.76, 8.45], [-3.57, 2.84, 8.91], [-2.4, 4.14, 9.31], [-6.04, -0.43, 9.86], [-3.48, 0.38, 9.87], [-7.52, -4.15, 10.39], [-8.9, -2.19, 10.64], [-6.55, -2.63, 11.41], [-7.5, -0.69, 11.54], [-1.52, 1.23, 11.69], [-3.94, 0.77, 12.42], [-2.5, 2.74, 12.66], [-8.5, -1.77, 13.14], [-6.08, -0.92, 13.23], [-7.51, -5.41, 13.79], [-1.07, 1.69, 14.35], [-3.49, 2.54, 14.44], [-7.51, -1.97, 14.92], [-3.94, 0.0, 15.16], [-6.53, -0.46, 15.88], [-2.5, 1.47, 16.05], [-1.52, 3.39, 16.22], [-6.44, -2.86, 16.94], [-2.5, 4.91, 17.18], [-3.49, 0.39, 17.65], [-1.07, 1.24, 17.75], [-7.51, -3.25, 18.3], [-8.59, -1.96, 18.88], [-6.0, -1.04, 19.0], [-2.54, 0.25, 19.45], [-3.81, 2.16, 19.53], [-1.47, 1.71, 20.49], [-2.53, 3.62, 20.54], [-9.02, -0.28, 20.75], [-6.46, -0.74, 21.6], [-7.61, -4.73, 21.86], [-3.64, 2.47, 22.01], [-8.88, -2.22, 22.5], [-7.53, -1.12, 22.99], [-3.41, 0.32, 23.44], [-0.93, 1.28, 23.64], [-2.65, 2.28, 23.7], [-6.53, -1.89, 24.21], [-6.05, -4.27, 6.62], [-4.72, 3.01, 7.28], [-1.56, -0.95, 6.95], [-3.82, -1.39, 7.95], [-7.56, 0.46, 7.98], [-5.94, 1.76, 8.45], [-6.08, -2.95, 8.91], [-4.91, -1.66, 9.31], [-1.03, -0.43, 9.86], [-8.49, 0.38, 9.87], [-5.02, 1.65, 10.39], [-3.89, -2.19, 10.64], [-4.05, 3.16, 11.41], [-2.49, -0.69, 11.54], [-6.53, 1.23, 11.69], [-8.95, 0.77, 12.42], [-5.01, -3.05, 12.66], [-3.49, -1.77, 13.14], [-3.57, 4.87, 13.23], [-5.01, 0.39, 13.79], [-6.08, 1.69, 14.35], [-5.99, -3.26, 14.44], [-5.01, 3.82, 14.92], [-8.95, 0.0, 15.16], [-1.52, -0.46, 15.88], [-7.51, 1.47, 16.05], [-4.02, -2.4, 16.22], [-3.94, 2.93, 16.94], [-5.01, -0.89, 17.18], [-8.5, 0.39, 17.65], [-6.08, 1.24, 17.75], [-5.01, 2.55, 18.3], [-3.58, -1.96, 18.88], [-3.5, 4.76, 19.0], [-7.54, 0.25, 19.45], [-6.32, -3.64, 19.55], [-6.47, 1.72, 20.5], [-5.02, -2.17, 20.55], [-4.03, -0.28, 20.75], [-1.44, -0.75, 21.6], [-5.12, 1.06, 21.89], [-6.13, -3.32, 22.01], [-3.87, -2.22, 22.53], [-2.5, -1.14, 23.0], [-8.43, 0.33, 23.47], [-5.98, 1.27, 23.66], [-5.2, -3.51, 23.73], [-3.98, 3.9, 24.21], [-6.81, 1.81, 47.17], [-4.64, 1.41, 45.71], [-5.47, 3.34, 44.24], [-6.88, 1.75, 41.24], [-4.7, 1.36, 39.78], [-5.53, 3.28, 38.31], [-6.88, 1.75, 35.3], [-4.7, 1.36, 33.84], [-5.53, 3.28, 32.37], [-6.92, 1.71, 29.44], [-4.78, 1.32, 27.97], [-5.67, 3.24, 26.43], [-7.82, -5.15, 47.17], [-8.14, 0.25, 45.71], [-6.47, -3.62, 44.24], [-0.37, 0.59, 41.24], [-8.21, 0.2, 39.78], [-6.53, -3.67, 38.31], [-0.37, 0.59, 35.3], [-8.21, 0.2, 33.84], [-6.53, -3.67, 32.37], [-0.4, 0.53, 29.25], [-8.17, 0.16, 27.87], [-6.47, -3.74, 26.43], [-7.32, -1.67, 47.17], [-5.14, -2.06, 45.71], [-5.97, -0.14, 44.24], [-7.38, -1.73, 41.24], [-5.2, -2.12, 39.78], [-6.03, -0.2, 38.31], [-7.38, -1.73, 35.3], [-5.2, -2.12, 33.84], [-6.03, -0.2, 32.37], [-7.4, -1.78, 29.37], [-5.21, -2.14, 27.95], [-6.02, -0.22, 26.46], [-3.81, -0.51, 47.17], [-1.63, -0.9, 45.71], [-2.46, 1.02, 44.24], [-3.87, -0.57, 41.24], [-1.69, -0.96, 39.78], [-2.52, 0.96, 38.31], [-3.87, -0.57, 35.3], [-1.69, -0.96, 33.84], [-2.52, 0.96, 32.37], [-3.8, -0.59, 29.35], [-1.71, -1.0, 27.73], [-2.62, 1.03, 26.4], [-3.31, 2.97, 47.17], [-8.64, -3.22, 45.71], [-9.48, -1.3, 44.24], [-3.37, 2.91, 41.24], [-1.19, 2.52, 39.78], [-2.02, 4.44, 38.31], [-3.37, 2.91, 35.3], [-1.19, 2.52, 33.84], [-2.02, 4.44, 32.37], [-3.42, 2.93, 29.32], [-1.26, 2.51, 27.9], [-2.0, 4.4, 26.36]], "largest_force_eV_per_A": 0.049}, "run_times": ["structure search with the learned potential PET-MAD and D3 (156 atoms): 530 s on 16 vCPUs (AMD EPYC).", "r²SCAN+rVV10 potentials and edges of a bulk crystal in our DFT code, 2 runs (3 to 12 atoms): 4 to 9 s each on 16 vCPUs (AMD EPYC, Intel Xeon).", "HSE06 band edges of a bulk crystal in our DFT code, 2 runs (3 to 12 atoms): 7 to 13 s each on 16 vCPUs (AMD EPYC, Intel Xeon).", "r²SCAN+rVV10 relaxation of a slab in our DFT code, 7 runs (60 to 156 atoms): 49 to 1,094 s each on 16 vCPUs (Intel Xeon).", "r²SCAN+rVV10 single point of a slab in our DFT code, 7 runs (60 to 156 atoms): 47 to 173 s each on 16 vCPUs (Intel Xeon)."]}